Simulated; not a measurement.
{"formula": "Mg3CrN3", "space_group": "Cmcm", "property": "orbital make-up of the electronic states", "method": {"name": "r²SCAN, with Löwdin's projections of the states", "program": "our DFT code", "known_error": "In our tests on 61 crystals, our DFT code and VASP agreed within 0.05 eV on a centre and 1 point on a share nine times in ten, but another choice of orbitals often changes a share by 10 to 60% of itself, and typically moves a centre by 0.1 eV, or by 0.3 for an early metal's d and 0.7 for a metal's p."}, "notes": ["Our DFT code projects the states on free atoms' orbitals, made orthogonal by Löwdin's method, and our own script averages over energy, so counts and shares are approximate.", "A shell's centre is the mean energy of the middle 80% of its filled states, over all its element's atoms, and its marks are the means around their 10% and 90% points. Its count includes its share of the bonds, so a formally empty shell has one too.", "What a shell has below the lowest energy that is counted, as in the 2s bands of N, O and F, is left out, so its count can be short.", "Energies are from the valence-band top, and states are counted down to −12 eV. A shell may have gaps between its marks, so its centre is a mean and needn't be a level. Weight in a distant band can pull a mark far out, and the centre too.", "The shares of the highest filled and the lowest empty state are means over any states that are degenerate with them. Those within 0.3 eV can differ, since a flatter band nearby can outweigh that state.", "The rest of the states lies in shells that aren't named, such as most elements' outer s, or in no orbital, as between the atoms. Most metals' empty p shells aren't projected on, so their neighbours' counts and shares take in part of that weight.", "The remaining notes are on the crystal's structure and ground state.", "r²SCAN can choose the wrong magnetic order, or give one to a crystal that really has none."], "caution": "The crystal's structure or ground state is in some doubt; see the notes after the results.", "structure": {"cell": {"a": 7.782, "b": 9.558, "c": 4.365}, "sites": [["Mg", "4c", 0, 0.1046, 0.25], ["Mg", "8g", 0.2251, 0.387, 0.25], ["Cr", "4c", 0, 0.6875, 0.25], ["N", "4c", 0, 0.8793, 0.25], ["N", "8g", 0.2066, 0.6167, 0.25]], "relaxed_in": "r²SCAN", "starting_structure": "a guess, made by putting other elements into another crystal's structure, and relaxing or resizing it with learned potentials"}, "values": {"filled_shells": {"Cr 3d": {"electrons_per_atom": 4.6, "centre_eV": -3.04, "lower_mark_eV": -5.7, "upper_mark_eV": -0.3}, "N 2p": {"electrons_per_atom": 4.6, "centre_eV": -3.86, "lower_mark_eV": -5.8, "upper_mark_eV": -2.1}}, "shares_within_0.3_eV_of_the_valence_band_top_percent": {"Cr 3d": 63, "N 2p": 29, "the rest": 8}, "shares_within_0.3_eV_of_the_conduction_band_bottom_percent": {"Cr 3d": 63, "N 2p": 27, "the rest": 10}, "shares_of_the_highest_filled_state_percent": {"Cr 3d": 57, "N 2p": 40, "the rest": 4}, "shares_of_the_lowest_empty_state_percent": {"Cr 3d": 70, "N 2p": 22, "the rest": 7}}, "ground_state": {"method": "r²SCAN", "program": "our DFT code", "energy_above_hull_meV_per_atom": 88, "magnetic_order": "antiferromagnetic"}, "notes_on_the_results": {"notes": ["The remaining notes are on the crystal's structure and ground state.", "Learned potentials relaxed some other structures of this formula and put them higher, and DFT didn't calculate them, so one may still be lower.", "Without a U, the gap in r²SCAN of a compound with moments on an open d shell can be several times too narrow."]}, "run_times": {"this_property": ["Our DFT code, r²SCAN single point with density of states (28 atoms, 84 k-points, 546-point k-mesh for the density of states, spin-polarised): 48 s on 16 vCPUs (AMD EPYC)."]}}